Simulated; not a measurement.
{"formula": "Ra2P7I", "space_group": "P2_1/m", "property": "Bader charges", "method": {"name": "r²SCAN+rVV10, with Bader's analysis of the density", "program": "our DFT code", "known_error": "In our tests on over 100 crystals, our DFT code's and VASP's mean charges of an element differed by 0.01 e in the median, and by about 0.3 e at most, in perchlorates, where our DFT code's match a calculation with all the electrons."}, "notes": ["Sites are numbered by element in the order of the structure's list, and are given only where an element's atoms differ by 0.05 e or more.", "A Bader charge is not an oxidation state: in a salt it's usually smaller, and in an alloy it also counts how the atoms share the space.", "Our own script averages the atoms' charges, and gives any maximum of the density on a bond between two like atoms of a non-metal or metalloid to those atoms.", "The values leave out spin–orbit coupling.", "The remaining notes are on the crystal's structure and ground state.", "Nearly all the compounds of Ra from which the hull is built are copies of like elements' compounds, so a missing competing phase is likelier than usual.", "The gap in r²SCAN+rVV10 is typically 20 to 30% too narrow, by our tests."], "caution": "The crystal's structure or ground state is in some doubt; see the notes after the results.", "structure": {"cell": {"a": 6.49, "b": 7.051, "c": 12.312, "beta": 96.19}, "sites": [["Ra", "2e", 0.0746, 0.25, 0.3633], ["Ra", "2e", 0.2992, 0.25, 0.9519], ["P", "2e", 0.5039, 0.25, 0.5543], ["P", "2e", 0.8332, 0.25, 0.7748], ["P", "2e", 0.834, 0.25, 0.597], ["P", "4f", 0.3677, 0.5091, 0.2011], ["P", "4f", 0.3703, 0.0845, 0.6852], ["I", "2e", 0.8391, 0.25, 0.0879]], "relaxed_in": "r²SCAN+rVV10", "starting_structure": "a guess, made by putting other elements into another crystal's structure, with its cell estimated from like compounds, by learned potentials and a fit to DFT's volumes"}, "values": {"mean_charges_e": {"Ra": 1.5, "P": -0.32, "I": -0.75}, "charges_of_unlike_sites_e": {"P1": -0.18, "P2": -0.18, "P3": -0.49, "P4": -0.46, "P5": -0.24}, "mean_basin_volumes_Å3": {"Ra": 31.4, "P": 24.7, "I": 44.2}}, "ground_state": {"method": "r²SCAN+rVV10", "program": "our DFT code", "energy_above_hull_meV_per_atom": 0, "magnetic_order": "none"}, "notes_on_the_results": {"notes": ["The remaining notes are on the crystal's structure and ground state.", "The crystal's relaxation moved far from the starting structure."]}, "run_times": {"this_property": ["Our DFT code, r²SCAN+rVV10 single point with Bader charges (20 atoms, 72 k-points): 28 s on 16 vCPUs (Intel Xeon)."]}}